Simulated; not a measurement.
{"material": "Fm-3m LaH₂(111) on I4/mmm Sr₄As₂O(001)", "family": "metals on semiconductors and insulators", "design": {"substrate": "Sr4As2O", "film": "LaH2", "fit": 1}, "method": "One abrupt interface between two stoichiometric slabs in vacuum, at 0 K, with the film strained to the substrate. Indices are on the axes of each space group's standard setting. Each crystal was relaxed beforehand in r²SCAN+rVV10 in VASP. The learned potential PET-MAD ranked its faces and endings, and with D3 chose the arrangement, and but for magnetic metals and some other magnets set the film's thinning and inner displacements and each slab's far face, which DFT holds as they are. r²SCAN+rVV10 in our DFT code (PAW, 480 eV, dipole correction) relaxed up to 6 Å on each side of the interface, and the same atoms of each slab alone, for up to three pairs of endings. The values are those of the pair with the highest work of separation less the cost of its two cuts, which is the potential's less what the bare slabs gain in DFT. Band edges are those of the unstrained bulk crystals in HSE06, plus any spin–orbit shift from r²SCAN in VASP, lined up by the atoms' potentials in each slab's middle, and followed to the interface along any field there.", "check_against_measurements": {"summary": "The barriers were compared with published measurements on 249 pairs, whatever face was measured and with a pair's two barriers related by its measured gap, and were 0.45 eV off for electrons and 0.53 for holes (root mean square), with the largest misses on wide gaps. Their differences between two substrates under one metal beat predicting none, though for electrons only narrowly without the gaps of over 5 eV, but those between two metals on one substrate didn't: they were 0.44 eV off against 0.38, though 70% of those measured at 0.2 eV or more had the right sign. The works were compared with those of 62 pairs, mostly from liquid drops on ceramics or glass and then raised by 28% (the median by which the solid metals' calculated surface energies exceed their liquids' measured surface tensions), and were 0.76 J/m² too high on average, most of all on nitrides, SiC and diamond, and their differences were worse than predicting none (1.04 against 0.54 J/m²). The dipole is unchecked. Where two metals' barriers were calculated to differ by 0.65 eV or more, the measured difference was typically a third of that, so a ranking of metals is the calculation's, and may not hold in real contacts. The 25 electron barriers that were calculated at 0.6 eV or less, with 1.5 eV or more for holes, were 0.5 eV too low on average. About a fifth of the library was added after this comparison: most of its magnets, ordered alloys and semimetals, every crystal of over 24 atoms, and those with Pr, Nd or a noble gas. Eleven electron barriers with those metals, seven of them Cr's, were then 0.77 eV off, or 0.43 without Cr on BN, which was 2.2 eV too low. Three more were stopped unfinished.", "properties": {"electron barrier": {"bar": "missed, with an error in a change of substrate of 0.63 eV, against a bar of 0.40 and 1.31 for predicting no change", "least_change_taken_as_resolved": "0.65 eV"}, "hole barrier": {"bar": "missed, with an error in a change of substrate of 0.80 eV, against a bar of 0.40 and 1.71 for predicting no change", "least_change_taken_as_resolved": "0.8 eV"}}, "failed": {"a barrier's change between two metals on one substrate": "an error of 0.44 eV, against a bar of 0.40 and 0.38 for predicting no change", "work of separation": "an error in a change of 1.04 J/m², against a bar of 0.45 and 0.54 for predicting no change"}}, "known_limit": "Against measurements of liquid metals on crystals with a gap, this method's works of separation did worse than predicting no change. They are those of ideal, clean faces, and can be many times the measured ones, above all on diamond, SiC and nitrides. Our DFT code often warns that a k-mesh, which is shifted off Γ, lacks the crystal's symmetry. For 107 bulk crystals with that warning, the HSE06 gaps were within 0.1 eV of VASP's. Its effect on the slabs is untested.", "warnings": ["Nothing tests how far the two crystals would react in time, or whether this interface could be grown. Other faces, endings or oxygen contents can give very different values."], "caution": "Some of these results are doubtful; see the notes after them.", "substrate": {"formula": "Sr4As2O", "space_group": "I4/mmm", "lattice_lengths_A": [4.839, 4.839, 16.302], "face": "(001)", "cells_in_the_ending": 1, "outer_planes_before_relaxing": "Sr, As at 0.6 Å, Sr₂O at 2.8 Å", "on_the_relaxed_bare_face": "each element's outermost atom lies at a depth of 0.0 Å for Sr, 0.5 Å for As and 2.6 Å for O", "hse06_gap_eV": 1.75, "r2scan_rvv10_gap_without_spin_orbit_coupling_eV": 1.52, "spin_orbit_coupling_included": true, "bare_ionisation_energy_eV": 3.72, "bare_electron_affinity_eV": 1.97}, "film": {"formula": "LaH2", "space_group": "Fm-3m", "lattice_lengths_A": [5.651, 5.651, 5.651], "face": "(111)", "cells_in_the_ending": 1, "outer_planes_before_relaxing": "H, La at 0.8 Å, H at 1.6 Å", "on_the_relaxed_bare_face": "each element's outermost atom lies at a depth of 0.0 Å for H and 0.9 Å for La", "note": "The lattice lengths are the unstrained crystal's, and the bare levels the strained film's.", "bare_work_function_eV": 2.56}, "fit": "5 cells of LaH₂(111) on 3 of Sr₄As₂O(001), with [1-21] along [1-10], in 70.2 Å² and 123 atoms; the film is strained by +2.8% and −1.1% in the plane and −0.1% along its normal", "values": {"electron_barrier_eV": -0.13, "hole_barrier_eV": 1.88, "work_of_separation_J_per_m2": 0.59, "shortest_distance_across_A": 2.37, "interface_dipole_eV": 0.72}, "standard_errors": {"electron_barrier_eV": 0.2, "hole_barrier_eV": 0.2, "interface_dipole_eV": 0.2}, "definitions": {"electron_barrier_eV": "The substrate's conduction edge less the Fermi level.", "hole_barrier_eV": "The Fermi level less the substrate's valence edge.", "work_of_separation_J_per_m2": "The energy to part the interface into two relaxed slabs, with the film still strained.", "shortest_distance_across_A": "The shortest distance between an atom of the substrate and one of the film.", "interface_dipole_eV": "How far joining raises the film's levels against the substrate's, from where a common vacuum level puts them.", "standard_errors": "Rough allowances for tied endings, a field in a slab, charge in r²SCAN's bands or a semimetal's gap on the k-mesh. They aren't statistical, and leave out the method's own error."}, "search": ["the learned potential PET-MAD, with D3's dispersion, relaxed 32 placings, and has a work of separation of 0.76 J/m² for this one", "Sr₄As₂O ends, before relaxing and in one cell of its face, in Sr, As at 0.6 Å, Sr₂O at 2.8 Å", "LaH₂ ends, before relaxing and in one cell of its face, in H, La at 0.8 Å, H at 1.6 Å"], "other_endings": [], "bonding": "shortest distance across 2.37 Å (H–Sr, the film's atom first); contacts within 1.17 times their covalent radii and 0.7 Å of both atoms' shortest: H–Sr 4.3 per nm² at 2.37–2.62 Å, La–As 2.8 per nm² at 3.58–3.61 Å", "structure": {"cell_A": [[4.839, 4.839, 0.0], [-9.678, 4.839, 0.0], [0.0, 0.0, 50.4]], "symbols": "Sr As Sr Sr O As Sr Sr As Sr Sr O As Sr Sr As Sr Sr O As Sr Sr As Sr Sr O As Sr Sr As Sr Sr O As Sr Sr As Sr Sr O As Sr Sr As Sr Sr O As Sr Sr As Sr Sr O As Sr Sr As Sr Sr O As Sr H La H H La H H La H H La H H La H H La H H La H H La H H La H H La H H La H H La H H La H H La H H La H H La H H La H H La H H La H H La H", "substrate_atoms": 63, "positions_from_the_learned_potential_A": [[-4.84, 4.85, 7.56], [-2.42, 7.25, 8.09], [-2.42, 4.84, 10.29], [-4.84, 7.26, 10.29], [-4.84, 4.84, 10.16], [-2.42, 7.26, 12.55], [-4.84, 4.84, 13.16], [-2.42, 7.26, 15.66], [-4.84, 4.84, 16.27], [-4.84, 7.26, 18.49], [-2.42, 4.84, 18.49], [-2.42, 7.26, 18.49], [-4.84, 4.84, 20.7], [-2.42, 7.26, 21.31], [-4.84, 4.84, 23.81], [-2.42, 7.26, 24.42], [-2.43, 4.84, 26.54], [-4.84, 7.27, 26.67], [-4.85, 4.85, 26.64], [-2.4, 7.21, 28.86], [-4.77, 4.73, 29.18], [0.0, 0.01, 7.56], [-7.26, 7.25, 8.09], [-7.26, 4.84, 10.29], [-0.0, 2.42, 10.29], [-4.84, 9.68, 10.16], [2.42, 2.42, 12.55], [-4.84, 9.68, 13.16], [2.42, 2.42, 15.66], [-0.0, 0.0, 16.27], [0.0, 2.42, 18.49], [-7.26, 4.84, 18.49], [2.42, 2.42, 18.49], [-0.0, 0.0, 20.7], [2.42, 2.42, 21.31], [0.0, 0.0, 23.81], [2.42, 2.42, 24.42], [-7.26, 4.82, 26.59], [-0.04, 2.42, 26.66], [-9.66, 4.84, 26.84], [2.43, 2.43, 29.29], [-9.5, 4.86, 29.4], [0.0, 4.85, 7.56], [-2.42, 2.41, 8.09], [2.42, 4.84, 10.29], [-0.0, 7.26, 10.29], [-0.0, 4.84, 10.16], [-2.42, 2.42, 12.55], [-0.0, 4.84, 13.16], [-2.42, 2.42, 15.66], [0.0, 4.84, 16.27], [-4.84, 2.42, 18.49], [2.42, 4.84, 18.49], [-2.42, 2.42, 18.49], [0.0, 4.84, 20.7], [-2.42, 2.42, 21.31], [0.0, 4.84, 23.81], [-2.42, 2.42, 24.42], [2.43, 4.84, 26.72], [0.01, 7.26, 26.53], [0.01, 4.83, 26.67], [-2.5, 2.48, 28.88], [-0.14, 4.97, 29.2], [-5.86, 2.99, 42.84], [-2.64, 6.2, 41.97], [-3.31, 8.44, 41.26], [-2.65, 6.2, 39.62], [-3.31, 8.43, 38.79], [-1.07, 7.77, 37.98], [-3.31, 8.44, 36.34], [-1.06, 7.76, 35.49], [-2.69, 6.15, 34.61], [-5.86, 2.95, 32.99], [-2.7, 6.27, 32.13], [-3.61, 8.58, 31.55], [0.92, 1.05, 42.84], [4.13, 4.26, 41.97], [-1.37, 1.66, 41.26], [4.13, 4.26, 39.62], [-1.37, 1.66, 38.79], [0.86, 0.99, 37.98], [-1.37, 1.66, 36.34], [0.87, 0.99, 35.57], [4.05, 4.19, 34.88], [0.76, 0.89, 33.13], [3.96, 4.1, 32.57], [-1.26, 1.38, 31.62], [-4.89, 6.86, 42.84], [-6.51, 5.23, 41.97], [2.5, 2.63, 41.26], [-6.52, 5.23, 39.62], [2.5, 2.63, 38.79], [-4.95, 6.8, 37.98], [2.5, 2.63, 36.34], [-4.9, 6.77, 35.56], [-6.57, 5.17, 34.73], [-4.9, 6.71, 33.08], [-6.66, 5.2, 32.36], [2.35, 2.48, 33.19], [-1.98, 3.96, 42.84], [-3.61, 2.33, 41.97], [-4.28, 4.57, 41.26], [-3.62, 2.32, 39.62], [-4.28, 4.56, 38.79], [-2.04, 3.9, 37.98], [-4.28, 4.57, 36.34], [-2.05, 3.91, 35.5], [-3.67, 2.29, 34.62], [-2.02, 3.95, 32.99], [-3.54, 2.26, 32.16], [-4.37, 4.6, 31.52], [1.89, 4.92, 42.84], [0.26, 3.29, 41.97], [-0.4, 5.53, 41.26], [0.26, 3.29, 39.62], [-0.41, 5.53, 38.79], [1.83, 4.86, 37.98], [-0.41, 5.54, 36.34], [1.8, 4.91, 35.57], [0.2, 3.24, 34.73], [1.72, 4.9, 33.09], [0.21, 3.12, 32.36], [-0.36, 5.42, 31.53]], "relaxed_positions_A": [[-4.84, 4.85, 7.56], [-2.42, 7.25, 8.09], [-2.42, 4.84, 10.29], [-4.84, 7.26, 10.29], [-4.84, 4.84, 10.16], [-2.42, 7.26, 12.55], [-4.84, 4.84, 13.16], [-2.42, 7.26, 15.66], [-4.84, 4.84, 16.27], [-4.84, 7.26, 18.49], [-2.42, 4.84, 18.49], [-2.42, 7.26, 18.49], [-4.84, 4.84, 20.7], [-2.42, 7.26, 21.31], [-4.84, 4.84, 23.81], [-2.42, 7.26, 24.42], [-2.42, 4.85, 26.54], [-4.84, 7.27, 26.68], [-4.85, 4.86, 26.58], [-2.38, 7.21, 28.83], [-4.74, 4.75, 29.22], [0.0, 0.01, 7.56], [-7.26, 7.25, 8.09], [-7.26, 4.84, 10.29], [-0.0, 2.42, 10.29], [-4.84, 9.68, 10.16], [2.42, 2.42, 12.55], [-4.84, 9.68, 13.16], [2.42, 2.42, 15.66], [0.0, 0.0, 16.27], [0.0, 2.42, 18.49], [-7.26, 4.84, 18.49], [2.42, 2.42, 18.49], [0.0, 0.0, 20.7], [2.42, 2.42, 21.31], [0.0, 0.0, 23.81], [2.42, 2.42, 24.42], [-7.27, 4.83, 26.66], [-0.02, 2.42, 26.66], [-9.68, 4.85, 26.7], [2.38, 2.41, 29.12], [-9.65, 4.91, 29.46], [0.0, 4.85, 7.56], [-2.42, 2.41, 8.09], [2.42, 4.84, 10.29], [-0.0, 7.26, 10.29], [-0.0, 4.84, 10.16], [-2.42, 2.42, 12.55], [0.0, 4.84, 13.16], [-2.42, 2.42, 15.66], [0.0, 4.84, 16.27], [-4.84, 2.42, 18.49], [2.42, 4.84, 18.49], [-2.42, 2.42, 18.49], [0.0, 4.84, 20.7], [-2.42, 2.42, 21.31], [0.0, 4.84, 23.81], [-2.42, 2.42, 24.42], [2.42, 4.84, 26.67], [0.0, 7.27, 26.53], [0.01, 4.84, 26.58], [-2.49, 2.48, 28.82], [-0.09, 4.97, 29.23], [-5.83, 2.98, 42.86], [-2.61, 6.19, 41.99], [-3.28, 8.43, 41.28], [-2.62, 6.19, 39.64], [-3.28, 8.43, 38.81], [-1.05, 7.76, 38.0], [-3.28, 8.43, 36.35], [-1.05, 7.75, 35.53], [-2.67, 6.11, 34.67], [-5.83, 2.91, 33.01], [-2.7, 6.22, 32.25], [-3.65, 8.62, 31.51], [0.95, 1.05, 42.86], [4.16, 4.26, 41.99], [-1.34, 1.66, 41.28], [4.15, 4.26, 39.64], [-1.35, 1.66, 38.81], [0.89, 0.99, 38.0], [-1.34, 1.66, 36.35], [0.89, 0.99, 35.61], [4.07, 4.17, 34.94], [0.79, 0.87, 33.14], [3.98, 4.07, 32.66], [-1.15, 1.28, 31.53], [-4.86, 6.85, 42.86], [-6.48, 5.23, 41.99], [2.53, 2.63, 41.28], [-6.49, 5.22, 39.64], [2.52, 2.62, 38.81], [-4.92, 6.8, 38.0], [2.53, 2.63, 36.35], [-4.87, 6.77, 35.6], [-6.55, 5.17, 34.74], [-4.9, 6.66, 33.11], [-6.66, 5.14, 32.4], [2.35, 2.44, 33.09], [-1.96, 3.95, 42.86], [-3.58, 2.32, 41.99], [-4.25, 4.56, 41.28], [-3.59, 2.32, 39.64], [-4.25, 4.56, 38.81], [-2.01, 3.89, 38.0], [-4.25, 4.56, 36.35], [-2.02, 3.89, 35.53], [-3.67, 2.27, 34.68], [-2.02, 3.94, 33.01], [-3.54, 2.22, 32.26], [-4.38, 4.55, 31.56], [1.92, 4.92, 42.86], [0.29, 3.29, 41.99], [-0.38, 5.53, 41.28], [0.28, 3.29, 39.64], [-0.38, 5.53, 38.81], [1.86, 4.86, 38.0], [-0.38, 5.53, 36.35], [1.83, 4.91, 35.61], [0.23, 3.22, 34.75], [1.73, 4.86, 33.12], [0.21, 3.1, 32.41], [-0.37, 5.37, 31.56]], "largest_force_eV_per_A": 0.073}, "notes_on_the_results": {"warnings": ["The Fermi level has reached r²SCAN's own conduction band, whose carriers hold it back, so the barriers are less sure. The edges are read just behind the relaxed atoms.", "A negative barrier's size isn't reliable, since the edges were corrected after the charge had settled, and the k-mesh misses the band's extremum. It means that there is little or no barrier, and that the other is about the gap.", "The joined cell has rearranged, moving an atom of H in LaH₂ by 1.6 Å, and another search could end elsewhere."]}, "run_times": ["structure search with the learned potential PET-MAD and D3 (123 atoms): 119 s on 16 vCPUs (Intel Xeon).", "r²SCAN+rVV10 potentials and edges of a bulk crystal in our DFT code (7 atoms): 9 s on 16 vCPUs (Intel Xeon).", "HSE06 band edges of a bulk crystal in our DFT code (7 atoms): 8 s on 16 vCPUs (AMD EPYC).", "r²SCAN+rVV10 relaxation of a slab in our DFT code, 3 runs (60 to 123 atoms): 111 to 337 s each on 16 vCPUs (Intel Xeon).", "r²SCAN+rVV10 single point of a slab in our DFT code, 3 runs (60 to 123 atoms): 65 to 405 s each on 16 vCPUs (Intel Xeon)."]}